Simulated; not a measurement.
{"series": "Ordered monolayers: R = phenyl; bare hexagonal La₂O₃(0001); 3.74 molecules per nm²", "what_changes": "the head", "about": "These values are gathered from the members' own records, and the series may have further members that aren't given here. A pair of members is compared in the methods that have both. The methods disagree on it if two put it in opposite orders, each by more than any stated margin, and it's otherwise too close to tell if one is within that margin. Signs are counted likewise. A percentage is null where the mean size is within the margin. Agreement between methods doesn't show that they're right.", "quantities": [{"quantity": "the energy of the equation, per molecule, in eV", "methods_and_checks": ["Plane-wave PAW DFT in VASP 6.6.1, at 0 K with no vibrations. rev-vdW-DF2 relaxed the structures, and r²SCAN+rVV10, optB88-vdW and BEEF-vdW are single points on those. These calculations missed our marks against measured monolayers, as their changes of work function are off by 69 to 87%, mostly too negative, and their energies are unchecked. A second, harder search of 55 random layers found a packing over 0.1 eV lower for 3 of them, by up to 0.3 eV (16%). It moved their changes of work function, which depend strongly on the packing, by about 0.14 eV (12%) on average, and by up to 1.6 eV."], "members": [{"member": "R–COOH → RCOO* + H*", "note": "One of the face's O has moved by 1.1 Å under the layer, and the values include that change of the face.", "rev-vdW-DF2": -2.16, "r²SCAN+rVV10": -2.44, "optB88-vdW": -2.4, "BEEF-vdW": -1.84}, {"member": "R–NH₂ → RNH₂*", "rev-vdW-DF2": -0.99, "r²SCAN+rVV10": -1.09, "optB88-vdW": -1.19, "BEEF-vdW": -0.73}, {"member": "R–OH → RO* + H*", "note": "One of the face's O has moved by 1.0 Å under the layer, and the values include that change of the face.", "rev-vdW-DF2": -1.79, "r²SCAN+rVV10": -2.02, "optB88-vdW": -1.98, "BEEF-vdW": -1.44}, {"member": "R–PO(OH)₂ → RPO₃H* + H*", "note": "Protons moved as it relaxed. In each cell the molecules have given 4 to the face, where by the equation they give 2. The values are of the relaxed structure. One of the face's La has moved by 1.3 Å under the layer, and the values include that change of the face.", "rev-vdW-DF2": -3.8, "r²SCAN+rVV10": -4.21, "optB88-vdW": -4.07, "BEEF-vdW": -3.17}, {"member": "R–SH → RS* + H*", "note": "One of the face's O has moved by 2.4 Å under the layer, and the values include that change of the face.", "rev-vdW-DF2": -1.74, "r²SCAN+rVV10": -1.97, "optB88-vdW": -1.9, "BEEF-vdW": -1.42}, {"member": "R–SO₃H → RSO₃* + H*", "note": "One of the face's O has moved by 1.1 Å under the layer, and the values include that change of the face.", "rev-vdW-DF2": -2.84, "r²SCAN+rVV10": -3.15, "optB88-vdW": -3.12, "BEEF-vdW": -2.44}], "agreement": {"margin": 0.1, "all methods": {"on_each_member's_sign": {"agree": 6, "disagree": 0}, "on_each_pair's_order": {"agree": 14, "disagree": 0, "too_close_to_tell": 1}}, "r²SCAN+rVV10 against rev-vdW-DF2": {"on_each_member's_sign": {"agree": 6, "disagree": 0}, "on_each_pair's_order": {"agree": 14, "disagree": 0, "too_close_to_tell": 1}, "mean_difference": -0.26, "mean_absolute_difference_as_percent_of_the_mean_size": 11.7, "mean_absolute_difference_in_changes_between_members_as_percent_of_their_mean_size": 10.4}, "optB88-vdW against rev-vdW-DF2": {"on_each_member's_sign": {"agree": 6, "disagree": 0}, "on_each_pair's_order": {"agree": 14, "disagree": 0, "too_close_to_tell": 1}, "mean_difference": -0.223, "mean_absolute_difference_as_percent_of_the_mean_size": 10.1, "mean_absolute_difference_in_changes_between_members_as_percent_of_their_mean_size": 5.0}, "BEEF-vdW against rev-vdW-DF2": {"on_each_member's_sign": {"agree": 6, "disagree": 0}, "on_each_pair's_order": {"agree": 14, "disagree": 0, "too_close_to_tell": 1}, "mean_difference": 0.38, "mean_absolute_difference_as_percent_of_the_mean_size": 17.1, "mean_absolute_difference_in_changes_between_members_as_percent_of_their_mean_size": 12.0}}}, {"quantity": "the change of work function, in eV", "methods_and_checks": ["Plane-wave PAW DFT in VASP 6.6.1, at 0 K with no vibrations. rev-vdW-DF2 relaxed the structures, and r²SCAN+rVV10, optB88-vdW and BEEF-vdW are single points on those. These calculations missed our marks against measured monolayers, as their changes of work function are off by 69 to 87%, mostly too negative, and their energies are unchecked. A second, harder search of 55 random layers found a packing over 0.1 eV lower for 3 of them, by up to 0.3 eV (16%). It moved their changes of work function, which depend strongly on the packing, by about 0.14 eV (12%) on average, and by up to 1.6 eV."], "members": [{"member": "R–COOH → RCOO* + H*", "note": "One of the face's O has moved by 1.1 Å under the layer, and the values include that change of the face.", "rev-vdW-DF2": -1.27, "r²SCAN+rVV10": -1.24, "optB88-vdW": -1.27, "BEEF-vdW": -1.16}, {"member": "R–NH₂ → RNH₂*", "rev-vdW-DF2": -0.52, "r²SCAN+rVV10": -0.49, "optB88-vdW": -0.53, "BEEF-vdW": -0.51}, {"member": "R–OH → RO* + H*", "note": "One of the face's O has moved by 1.0 Å under the layer, and the values include that change of the face.", "rev-vdW-DF2": -0.73, "r²SCAN+rVV10": -0.66, "optB88-vdW": -0.72, "BEEF-vdW": -0.6}, {"member": "R–PO(OH)₂ → RPO₃H* + H*", "note": "Protons moved as it relaxed. In each cell the molecules have given 4 to the face, where by the equation they give 2. The values are of the relaxed structure. One of the face's La has moved by 1.3 Å under the layer, and the values include that change of the face.", "rev-vdW-DF2": -0.26, "r²SCAN+rVV10": -0.14, "optB88-vdW": -0.24, "BEEF-vdW": -0.11}, {"member": "R–SH → RS* + H*", "note": "One of the face's O has moved by 2.4 Å under the layer, and the values include that change of the face.", "rev-vdW-DF2": 0.14, "r²SCAN+rVV10": 0.2, "optB88-vdW": 0.16, "BEEF-vdW": 0.26}, {"member": "R–SO₃H → RSO₃* + H*", "note": "One of the face's O has moved by 1.1 Å under the layer, and the values include that change of the face.", "rev-vdW-DF2": -1.03, "r²SCAN+rVV10": -0.97, "optB88-vdW": -1.03, "BEEF-vdW": -0.9}], "agreement": {"margin": 0.3, "all methods": {"on_each_member's_sign": {"agree": 4, "disagree": 0, "too_close_to_tell": 2}, "on_each_pair's_order": {"agree": 11, "disagree": 0, "too_close_to_tell": 4}}, "r²SCAN+rVV10 against rev-vdW-DF2": {"on_each_member's_sign": {"agree": 4, "disagree": 0, "too_close_to_tell": 2}, "on_each_pair's_order": {"agree": 11, "disagree": 0, "too_close_to_tell": 4}, "mean_difference": 0.0617, "mean_absolute_difference_as_percent_of_the_mean_size": 9.4, "mean_absolute_difference_in_changes_between_members_as_percent_of_their_mean_size": 6.0}, "optB88-vdW against rev-vdW-DF2": {"on_each_member's_sign": {"agree": 4, "disagree": 0, "too_close_to_tell": 2}, "on_each_pair's_order": {"agree": 11, "disagree": 0, "too_close_to_tell": 4}, "mean_difference": 0.00667, "mean_absolute_difference_as_percent_of_the_mean_size": 1.5, "mean_absolute_difference_in_changes_between_members_as_percent_of_their_mean_size": 2.3}, "BEEF-vdW against rev-vdW-DF2": {"on_each_member's_sign": {"agree": 4, "disagree": 0, "too_close_to_tell": 2}, "on_each_pair's_order": {"agree": 11, "disagree": 0, "too_close_to_tell": 4}, "mean_difference": 0.108, "mean_absolute_difference_as_percent_of_the_mean_size": 16.5, "mean_absolute_difference_in_changes_between_members_as_percent_of_their_mean_size": 8.0}}}]}